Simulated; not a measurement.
{"property": "cleavage with guests", "host": "NiAl", "host_structure": "B2", "plane": "(1 1 0)", "guest": "Pd on Ni sites", "coverage": "2.16 per nm², which is 1 in 4 of the plane's own cells", "series": ["The cleavage of B2 NiAl on (1 1 0), with guests on Ni sites, 1 in 4 cells", "The cleavage of B2 NiAl on (1 1 0), with Pd on Ni sites"], "definition": "The guests lie in an ordered sheet at the cut. The work of separation is the energy to part the crystal at a cut, per unit area, and so is the sum of the two new faces' energies. The rigid one moves the two sides apart with no atom relaxed, and the traction is its slope with the opening. The relaxed work's change for each guest is the guest's energy on the new face less that in the crystal, which is the segregation energy in Rice and Wang's theory of embrittlement. A negative one weakens the crystal. The number of guests is fixed, as in a fast fracture, and every cell is neutral. The relaxed work takes them from their lowest form in the crystal to their lowest on a face, and the rigid one parts the crystal as it has relaxed around them. The rigid values are those of one cut. The cut one layer further along, or one that leaves the guests on the other half, can be weaker. Other defects of the same atoms in the crystal, such as an interstitial guest beside a vacancy, weren't searched, and may be lower. The z axis is the plane's normal, so a slab's upper face is (1 1 0).", "method": "r²SCAN in VASP 6.6.1 (a patched build), on 56 sites that are 14.2 Å thick, in a cell of 7.01 × 7.01 Å at 71°, with about 12.5 Å of vacuum once they're apart. The learned potential PET-MAD ranked the plane's cuts, of which r²SCAN's lowest was taken, and searched the clean faces for a reconstruction in this cell. It then relaxed the guest from the faces' outermost Ni sites, and from each sort of Ni site in the crystal, in 22 relaxations. r²SCAN relaxed the lowest forms, and every value and structure here is DFT's. In the crystal the plane's lattice and the cell's lean were held, and its height relaxed on the coarser mesh, so the traction at no opening isn't quite zero. Moments were tried with the guest in the crystal and on a face. In the guest's relaxations, the host's own atoms were given moments only on a face whose clean form has some. Proposed forms in which a layer peels off were left out, since in a metastable crystal they begin another phase. So were clean faces on which the search's heat or hard shakes had put an atom on another element's site, or sunk one metal below another, which takes diffusion. The slab's middle, with 8 of its atoms, was held as in the crystal. The rest was relaxed on 15 k-points, and the energy is on 36 k-points, with Methfessel–Paxton smearing of 0.2 eV and, where its faces differ, a dipole correction. A relaxation had that only if the slab has a gap and its two vacuum levels differ by over 1 eV. The closed cell has the same points in the plane, and its cut was opened by lengthening its third vector, with fewer points along that as it opens, which can move the curve's tail by up to 3% of the work. All values are from plane waves to 600 eV and the PAW datasets Ni_sv_GW, Al and Pd_sv_GW. Stresses were corrected for the basis's Pulay stress. Moments, parallel on each face, were tried on any d elements among the atoms that lose bonds. A magnetic state is given if it's over 4 meV lower, so where moments are just setting in, a traction can be too high by a few per cent of the peak. PBEsol, RPBE and r²SCAN+rVV10 repeated the key energies, and the traction at r²SCAN's peak, as single points on its structures, strained to their own lattices, but for r²SCAN+rVV10, which is on r²SCAN's. The other functionals had the starting moments of r²SCAN's magnetic states, and tried no others. Bader's charges are from critic2. Neighbours are listed out to 3.02 Å, or to 1.22 times the nearest one's distance if that is more, and gaps are those on the k-mesh. There is no spin–orbit coupling, zero-point motion or temperature.", "known_errors": "Values of this sort haven't been checked against measurements. In a few tests, a finer k-mesh, a thicker slab or single points in a second code, our DFT code, moved a guest's change in the relaxed work by about 0.01 eV, or under 1% of its cell's work. A harder search of 9 random cases moved none by over 0.01 eV. Those forms are included, but a face, or a guest on a site, may have a lower one too. The changes in the rigid work and the traction depend far more on the guest's form, and on how it lies to the cut: with N in AlN, two equally low forms give the first as 0.0 and −1.0 eV. ", "change_in_the_relaxed_work_eV_per_guest": {"r2SCAN": -0.59, "PBEsol": -0.53, "RPBE": -0.52, "r2SCAN+rVV10": -0.57}, "agreement_on_that_change": "The methods agree on the sign. They span 0.07 eV, or 13% of their mean size.", "change_in_the_relaxed_work_percent": {"r2SCAN": -5.8, "PBEsol": -5.1, "RPBE": -6.1, "r2SCAN+rVV10": -4.9}, "change_in_the_rigid_work_eV_per_guest": {"r2SCAN": -0.52, "PBEsol": -0.46, "RPBE": -0.45, "r2SCAN+rVV10": -0.5}, "change_in_the_peak_traction_percent": {"r2SCAN": -4.5, "PBEsol": -5.5, "RPBE": -5.4, "r2SCAN+rVV10": -3.8}, "agreement_on_the_traction's_change": "The methods agree on the sign. They span 1.7 percentage points, or 35% of their mean size.", "relaxed_work_of_separation_J_per_m2": {"with_guests": {"r2SCAN": 3.35, "PBEsol": 3.44, "RPBE": 2.7, "r2SCAN+rVV10": 3.83}, "clean": {"r2SCAN": 3.55, "PBEsol": 3.62, "RPBE": 2.88, "r2SCAN+rVV10": 4.03}}, "peak_traction_GPa": {"with_guests": {"r2SCAN": 26.7, "PBEsol": 25.5, "RPBE": 21.6, "r2SCAN+rVV10": 27.9}, "clean": {"r2SCAN": 28.0, "PBEsol": 27.0, "RPBE": 22.9, "r2SCAN+rVV10": 29.0}}, "cut": {"bonds_broken_in_the_cell": "16 Ni–Al of 2.48 Å, 8 Ni–Ni of 2.86 Å, 8 Al–Al of 2.86 Å", "outermost_atoms": "4 Ni + 4 Al on both faces", "gap_between_its_atomic_planes_ang": 2.02}, "perfect_crystal_r2SCAN": {"space_group": "Pm-3m (221)", "conventional_cell_to_which_the_indices_refer": {"a_ang": 2.86}, "atoms": [{"element": "Ni", "neighbours_ang": "8 Al at 2.477, 6 Ni at 2.860", "bader_charge_e": -1.86}, {"element": "Al", "neighbours_ang": "8 Ni at 2.477, 6 Al at 2.860", "bader_charge_e": 1.86}]}, "guest_in_the_crystal_r2SCAN": {"distance_from_the_cut's_middle_ang": 1.02, "neighbours_ang": "4 Al at 2.539, 4 Al at 2.551, 2 Ni at 2.835, 4 Ni at 2.878", "bader_charge_e": -2.23, "expansion_along_the_normal_ang": 0.06, "starts_on_the_coarser_mesh": [{"start": "one of the search's", "ended": "as the one given"}], "structure": {"cell_ang": [[5.721, -4.045, 0.0], [5.721, 4.045, 0.0], [0.0, -2.023, 14.219]], "atoms_ang": ["Ni 0.000 2.029 1.026", "Al -1.461 0.001 1.076", "Ni 0.000 4.043 3.058", "Al -1.429 2.021 3.055", "Ni 0.000 6.068 5.081", "Al -1.426 4.044 5.086", "Ni 0.000 8.091 7.107", "Al -1.431 6.070 7.105", "Ni 0.000 10.116 9.130", "Al -1.429 8.092 9.132", "Ni 0.000 12.129 11.162", "Al -1.428 10.113 11.163", "Al -1.460 12.081 13.204", "Ni 2.861 2.024 1.027", "Al 1.461 0.001 1.076", "Ni 2.847 4.043 3.070", "Al 1.429 2.021 3.055", "Ni 2.861 6.066 5.081", "Al 1.426 4.044 5.086", "Ni 2.861 8.093 7.107", "Al 1.431 6.070 7.105", "Ni 2.847 10.115 9.118", "Al 1.429 8.092 9.132", "Ni 2.861 12.134 11.161", "Al 1.428 10.113 11.163", "Ni 2.835 14.158 13.204", "Al 1.460 12.081 13.204", "Ni 5.721 2.019 1.028", "Al 4.293 0.000 1.025", "Ni 5.721 4.043 3.062", "Al 4.292 2.021 3.056", "Ni 5.721 6.063 5.080", "Al 4.290 4.044 5.083", "Ni 5.721 8.095 7.108", "Al 4.294 6.069 7.102", "Ni 5.721 10.115 9.126", "Al 4.292 8.092 9.133", "Ni 5.721 12.140 11.160", "Al 4.260 10.112 11.112", "Ni 5.721 14.158 13.204", "Al 4.261 12.190 13.204", "Ni 8.581 2.024 1.027", "Al 7.149 0.000 1.025", "Ni 8.595 4.043 3.070", "Al 7.150 2.021 3.056", "Ni 8.581 6.066 5.081", "Al 7.152 4.044 5.083", "Ni 8.581 8.093 7.107", "Al 7.147 6.069 7.102", "Ni 8.595 10.115 9.118", "Al 7.150 8.092 9.133", "Ni 8.581 12.134 11.161", "Al 7.182 10.112 11.112", "Ni 8.607 14.158 13.204", "Al 7.180 12.190 13.204", "Pd 0.000 14.158 13.204"]}}, "guest_on_a_face_r2SCAN": {"face": "upper", "height_over_the_host's_outermost_atom_ang": -0.04, "neighbours_ang": "2 Al at 2.517, 4 Al at 2.545, 2 Ni at 2.852, 2 Ni at 2.923", "bader_charge_e": -1.93, "work_function_eV": 4.88, "starts_on_the_coarser_mesh": [{"start": "one of the search's", "ended": "as the one given"}], "structure": {"cell_ang": [[5.721, -4.045, 0.0], [5.721, 4.045, 0.0], [0.0, 0.0, 24.6]], "atoms_ang": ["Ni 0.000 2.023 6.355", "Al -1.430 0.001 6.176", "Ni 0.000 4.045 8.298", "Al -1.431 2.023 8.259", "Ni 0.000 6.069 10.277", "Al -1.430 4.046 10.301", "Ni 0.000 8.091 12.318", "Al -1.430 6.069 12.318", "Ni 0.000 10.114 14.348", "Al -1.429 8.089 14.339", "Ni 0.000 12.119 16.348", "Al -1.434 10.114 16.373", "Al -1.466 12.080 18.483", "Ni 2.861 2.023 6.355", "Al 1.430 0.001 6.176", "Ni 2.860 4.046 8.297", "Al 1.430 2.023 8.259", "Ni 2.862 6.069 10.274", "Al 1.430 4.046 10.301", "Ni 2.860 8.091 12.318", "Al 1.430 6.069 12.318", "Ni 2.854 10.114 14.355", "Al 1.429 8.089 14.339", "Ni 2.860 12.137 16.345", "Al 1.434 10.114 16.373", "Ni 2.848 14.159 18.283", "Al 1.466 12.080 18.483", "Ni 5.721 2.023 6.355", "Al 4.291 0.000 6.176", "Ni 5.721 4.047 8.298", "Al 4.291 2.023 8.260", "Ni 5.721 6.069 10.274", "Al 4.291 4.046 10.301", "Ni 5.721 8.091 12.318", "Al 4.291 6.069 12.318", "Ni 5.721 10.114 14.382", "Al 4.292 8.093 14.339", "Ni 5.721 12.154 16.348", "Al 4.286 10.114 16.373", "Ni 5.721 14.159 18.281", "Al 4.255 12.193 18.483", "Ni 8.580 2.023 6.355", "Al 7.151 0.000 6.176", "Ni 8.581 4.046 8.297", "Al 7.150 2.023 8.260", "Ni 8.580 6.069 10.274", "Al 7.151 4.046 10.301", "Ni 8.581 8.091 12.318", "Al 7.151 6.069 12.318", "Ni 8.587 10.114 14.355", "Al 7.150 8.093 14.339", "Ni 8.581 12.137 16.345", "Al 7.156 10.114 16.373", "Ni 8.594 14.159 18.283", "Al 7.187 12.193 18.483", "Pd 0.000 14.159 18.441"]}}, "clean_slab_r2SCAN": {"work_function_eV": 4.87, "largest_move_from_the_crystal's_sites_ang": 0.11}, "rigid_opening_with_guests_r2SCAN": {"columns": ["opening_ang", "energy_J_per_m2", "traction_GPa"], "rows": ["0 | 0.0 | 0.11", "0.25 | 0.31 | 21.1", "0.45 | 0.798 | 26.7", "0.5 | 0.93 | 26.7", "0.65 | 1.33 | 25.8", "0.9 | 1.939 | 22.2", "1.4 | 2.802 | 13.2", "2.2 | 3.33 | 3.43", "apart | 3.563 | –"]}, "rigid_opening_clean_r2SCAN": {"columns": ["opening_ang", "energy_J_per_m2", "traction_GPa"], "rows": ["0 | 0.0 | 0.17", "0.25 | 0.322 | 21.9", "0.45 | 0.831 | 27.7", "0.52 | 1.025 | 28.0", "0.65 | 1.386 | 27.3", "0.9 | 2.027 | 23.4", "1.4 | 2.935 | 13.7", "2.2 | 3.5 | 3.41", "apart | 3.744 | –"]}, "run_times": ["r²SCAN relaxation of the crystal, in VASP (2 atoms): 230 s on 16 vCPUs (AMD EPYC).", "a search of cuts and their faces on the learned potential PET-MAD (14 atoms): 77 s on 16 vCPUs (AMD EPYC).", "r²SCAN relaxation of a slab, in VASP (14 atoms): 1,736 s on 16 vCPUs (AMD EPYC).", "r²SCAN trial of moments, in VASP (14 atoms): 523 s on 16 vCPUs (AMD EPYC).", "r²SCAN relaxation of a slab, from a shake, in VASP (14 atoms): 1,610 s on 16 vCPUs (AMD EPYC).", "a search of faces in a wider cell on the learned potential PET-MAD (56 atoms): 253 s on 16 vCPUs (Intel Xeon).", "r²SCAN relaxation of a slab, in VASP, 4 runs (56 atoms): 1,291 to 6,335 s each on 32 vCPUs (AMD EPYC, Intel Xeon).", "r²SCAN trial of moments, in VASP, 3 runs (56 atoms): 3,842 to 5,590 s each on 32 vCPUs (AMD EPYC, Intel Xeon).", "r²SCAN relaxation of a slab, from a shake, in VASP (56 atoms): 6,139 s on 32 vCPUs (AMD EPYC).", "a search of a guest's sites on the learned potential PET-MAD (56 atoms): 71 s on 16 vCPUs (AMD EPYC).", "r²SCAN single point of the closed cell, in VASP, 3 runs (56 atoms): 1,421 to 6,555 s each on 32 vCPUs (AMD EPYC, Intel Xeon).", "r²SCAN single point of a slab, in VASP, 4 runs (56 atoms): 3,327 to 18,815 s each on 32 vCPUs (AMD EPYC, Intel Xeon).", "r²SCAN single point of a partly opened cut, in VASP, 14 runs (56 atoms): 2,170 to 10,158 s each on 32 vCPUs (AMD EPYC, Intel Xeon).", "PBEsol relaxation of the crystal, in VASP (2 atoms): 21 s on 16 vCPUs (AMD EPYC).", "PBEsol single point of the closed cell, in VASP, 2 runs (56 atoms): 3,093 to 4,169 s each on 32 vCPUs (Intel Xeon).", "PBEsol single point of a slab, in VASP, 4 runs (56 atoms): 1,531 to 2,850 s each on 32 vCPUs (AMD EPYC).", "PBEsol single point of a partly opened cut, in VASP, 2 runs (56 atoms): 1,914 to 2,777 s each on 32 vCPUs (AMD EPYC, Intel Xeon).", "RPBE relaxation of the crystal, in VASP (2 atoms): 35 s on 16 vCPUs (AMD EPYC).", "RPBE single point of the closed cell, in VASP, 2 runs (56 atoms): 1,835 to 2,972 s each on 32 vCPUs (AMD EPYC).", "RPBE single point of a slab, in VASP, 4 runs (56 atoms): 2,106 to 4,504 s each on 32 vCPUs (AMD EPYC, Intel Xeon).", "RPBE single point of a partly opened cut, in VASP, 2 runs (56 atoms): 2,249 to 3,275 s each on 32 vCPUs (AMD EPYC, Intel Xeon).", "r²SCAN+rVV10 single point of the closed cell, in VASP, 2 runs (56 atoms): 1,613 to 4,889 s each on 32 vCPUs (AMD EPYC).", "r²SCAN+rVV10 single point of a slab, in VASP, 4 runs (56 atoms): 2,456 to 6,189 s each on 32 vCPUs (AMD EPYC, Intel Xeon).", "r²SCAN+rVV10 single point of a partly opened cut, in VASP, 2 runs (56 atoms): 2,231 to 2,472 s each on 32 vCPUs (AMD EPYC, Intel Xeon).", "r²SCAN relaxation of the crystal with its guest, in VASP (56 atoms): 3,165 s on 32 vCPUs (AMD EPYC)."]}